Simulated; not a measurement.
{"material": "amorphous Si₈₀Al₂₀ oxynitride with 10% N", "family": "silicate, aluminate and oxynitride glasses", "design": {"Al": 20, "Mg": 0, "Sr": 0, "La": 0, "Y": 0, "Sc": 0, "Ta": 0, "Ti": 0, "nitrogen": 10}, "nominal_atomic_percent": {"Si": 28.48, "Al": 7.12, "O": 57.97, "N": 6.44}, "method": "One small cell of this glass, which a learned potential quenched from the melt. r²SCAN in the DFT code relaxed the atoms without spin, in a cell whose volume the potential had set, and HSE06 was run on the result. A gap lies between a cell's highest filled and lowest empty levels at Γ, so tail and defect states count. The formation energy is from the elements' crystals and O₂ and N₂ molecules, with no correction. The quench is many orders of magnitude faster than any real melt's, and the glass has no hydrogen or pores, so a deposited film may be denser or lighter. This composition may crystallise, unmix or lose nitrogen when it is really melted.", "check_against_measurements": "None of these values has been checked against measurements.", "atoms_in_the_cell": {"Al": 5, "N": 5, "O": 46, "Si": 23}, "shows_crystalline_order": false, "formation_energy_ev_per_atom": -2.719, "r2scan_gap_ev": 4.433, "hse06_gap_ev": 5.435, "relaxation": {"converged": true, "steps": 4, "energy_change_ev": -0.065, "largest_force_left_ev_per_angstrom": 0.046}, "structure_from_the_learned_potential": {"cubic_cell_side_angstrom": 10.373, "positions_angstrom": {"Al": [[0.843, 4.3, 8.394], [0.593, 1.529, 6.708], [5.864, 6.677, 3.047], [8.491, 1.787, 4.623], [8.763, 9.628, 5.528]], "N": [[4.451, 9.75, 6.989], [2.154, 5.206, 7.499], [6.134, 3.878, 10.079], [6.944, 2.805, 4.789], [1.343, 7.426, 3.515]], "O": [[4.127, 6.741, 3.028], [2.314, 3.854, 4.905], [8.467, 5.213, 0.296], [4.779, 1.589, 8.878], [2.792, 7.269, 9.295], [6.403, 1.208, 6.767], [6.465, 5.434, 4.118], [9.514, 2.921, 3.822], [6.75, 8.11, 3.46], [6.416, 10.095, 1.866], [9.466, 0.924, 5.898], [9.201, 7.433, 9.438], [7.281, 9.246, 6.353], [7.662, 3.886, 2.264], [8.374, 9.624, 0.134], [1.242, 6.537, 0.936], [9.917, 5.405, 2.726], [1.762, 8.352, 6.201], [5.682, 9.637, 9.624], [4.382, 2.632, 5.848], [0.58, 3.366, 6.811], [3.403, 1.805, 3.549], [0.724, 0.698, 8.265], [1.35, 1.128, 0.497], [3.503, 8.747, 4.464], [3.901, 7.175, 6.801], [5.678, 10.292, 4.532], [0.599, 5.89, 5.496], [0.803, 9.002, 10.193], [2.023, 1.326, 5.75], [6.205, 3.781, 7.317], [9.76, 8.282, 5.274], [10.213, 3.141, 1.358], [4.587, 1.917, 1.041], [3.002, 10.047, 9.308], [2.5, 3.304, 1.697], [6.267, 6.054, 1.453], [4.588, 5.497, 8.621], [2.857, 8.463, 1.551], [6.957, 1.401, 10.362], [1.443, 3.421, 9.684], [5.082, 3.648, 2.823], [7.177, 5.897, 8.54], [9.64, 7.899, 1.707], [8.14, 0.068, 3.945], [9.72, 5.089, 8.405]], "Si": [[5.946, 10.134, 6.153], [3.886, 2.678, 2.28], [2.996, 7.852, 3.146], [6.71, 9.696, 3.409], [6.841, 10.192, 0.302], [9.504, 8.496, 0.213], [3.404, 8.57, 6.111], [0.771, 7.499, 5.167], [3.312, 6.281, 8.041], [9.434, 3.866, 2.55], [4.492, 10.34, 8.672], [5.961, 2.654, 6.181], [8.655, 5.918, 9.204], [7.025, 4.79, 0.885], [6.001, 4.761, 8.575], [2.091, 7.766, 0.283], [5.578, 2.248, 10.162], [6.472, 3.929, 3.631], [1.298, 2.76, 0.739], [1.477, 4.641, 6.053], [3.014, 2.349, 5.034], [0.321, 6.767, 2.295], [1.484, 0.181, 9.562]]}}, "structure_relaxed_by_dft": {"cubic_cell_side_angstrom": 10.373, "positions_angstrom": {"Al": [[0.856, 4.295, 8.402], [0.593, 1.527, 6.699], [5.863, 6.671, 3.058], [8.482, 1.788, 4.618], [8.747, 9.615, 5.516]], "N": [[4.442, 9.768, 6.978], [2.165, 5.205, 7.505], [6.132, 3.878, 10.067], [6.928, 2.791, 4.774], [1.351, 7.422, 3.522]], "O": [[4.122, 6.722, 3.04], [2.312, 3.853, 4.915], [8.467, 5.204, 0.301], [4.763, 1.588, 8.885], [2.793, 7.259, 9.31], [6.408, 1.211, 6.768], [6.464, 5.434, 4.14], [9.519, 2.927, 3.822], [6.727, 8.124, 3.466], [6.409, 10.105, 1.857], [9.463, 0.918, 5.888], [9.2, 7.42, 9.445], [7.258, 9.242, 6.33], [7.664, 3.892, 2.264], [8.369, 9.616, 0.131], [1.226, 6.553, 0.923], [9.927, 5.407, 2.724], [1.751, 8.356, 6.198], [5.678, 9.642, 9.622], [4.377, 2.638, 5.857], [0.588, 3.365, 6.824], [3.418, 1.812, 3.553], [0.717, 0.696, 8.267], [1.353, 1.124, 0.498], [3.517, 8.729, 4.467], [3.9, 7.197, 6.801], [5.655, 10.308, 4.523], [0.611, 5.889, 5.499], [0.809, 9.0, 10.191], [2.029, 1.322, 5.752], [6.207, 3.785, 7.309], [9.742, 8.264, 5.261], [10.223, 3.144, 1.354], [4.609, 1.917, 1.046], [2.996, 10.052, 9.298], [2.509, 3.292, 1.692], [6.271, 6.047, 1.461], [4.597, 5.507, 8.616], [2.872, 8.451, 1.557], [6.963, 1.403, 10.343], [1.462, 3.404, 9.682], [5.084, 3.671, 2.817], [7.187, 5.893, 8.55], [9.629, 7.898, 1.718], [8.122, 0.068, 3.951], [9.734, 5.087, 8.421]], "Si": [[5.941, 10.148, 6.139], [3.902, 2.683, 2.282], [3.004, 7.837, 3.156], [6.691, 9.702, 3.407], [6.84, 10.2, 0.297], [9.502, 8.482, 0.217], [3.388, 8.581, 6.104], [0.762, 7.496, 5.178], [3.321, 6.288, 8.028], [9.434, 3.87, 2.548], [4.492, 10.339, 8.662], [5.955, 2.654, 6.181], [8.664, 5.902, 9.213], [7.015, 4.79, 0.885], [6.01, 4.772, 8.565], [2.111, 7.767, 0.294], [5.585, 2.251, 10.154], [6.469, 3.943, 3.643], [1.307, 2.756, 0.735], [1.482, 4.637, 6.061], [3.015, 2.356, 5.035], [0.328, 6.773, 2.296], [1.474, 0.178, 9.564]]}}, "run_times": ["a learned potential's quench at 7 K/ps in LAMMPS, 4 melts to a run, 4 runs (399 atoms): 3,912 to 4,726 s each on 4 vCPUs (AMD EPYC).", "a learned potential's quench of 6 small cells in LAMMPS (79 atoms): 247 s on 4 vCPUs (AMD EPYC).", "r²SCAN relaxation, 6 runs (79 to 81 atoms): 22 to 45 s each on 16 vCPUs (AMD EPYC, Intel Xeon).", "r²SCAN single point, 6 runs (79 to 81 atoms): 5 to 18 s each on 16 vCPUs (AMD EPYC, Intel Xeon).", "HSE06 single point, 6 runs (79 to 81 atoms): 12 to 35 s each on 16 vCPUs (AMD EPYC, Intel Xeon)."]}